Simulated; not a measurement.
{"series": "Wet etching of [GeF₄–F]⁻, with 3 further water molecules", "what_changes": "the etchant", "about": "These values are gathered from the members' own records, and the series may have further members that aren't given here. A pair of members is compared in the methods that have both. The methods disagree on it if two put it in opposite orders, each by more than any stated margin, and it's otherwise too close to tell if one is within that margin. Signs are counted likewise. A percentage is null where the mean size is within the margin. Agreement between methods doesn't show that they're right.", "quantities": [{"quantity": "the free-energy barrier at 25 °C, in kJ/mol, as the largest rise from the separate reactants, their complex or an intermediate", "methods_and_checks": ["Each cluster is a free molecule, whose name gives the bond that breaks after a dash, or as atoms 1 and 2 of its SMILES, and one step's rate isn't a film's etch rate. The functionals' values are def2-TZVPD single points by PySCF 2.15.1, in SMD water unless another continuum is named, on B3LYP-D4's structures, which a learned potential proposed, and with B3LYP-D4's vibrations. Any CCSD(T) is Psi4 1.11's DLPNO, with MP2's correction to the basis limit and ωB97M-V's solvation. The separate reactants are the cluster alone, and the etchant with its waters, each at 1 mol/L but for water, which is pure. Every method's barrier is along the path whose top is the lowest found by ωB97M-V, though it may start from a minimum beside that path, and every method's highest free energy is on that same path, which needn't be the lowest by the other methods. These calculations missed their check against measurements. ωB97M-V's barriers are 13 kJ/mol (17%) off on average for molecules in water, and order 49 of 53 clearly different pairs rightly, but its differences are about as far off as the measured ones are large. Against films' etch rates it's 27 kJ/mol (30%) off for Si, Ge and their compounds, and 44 (54%) too low for metals' oxides. It orders only 24 of 35 clear pairs of films rightly, and wrongly makes nitride faster than silica in dilute HF, and Ge slower than Si in H₂O₂.", {"for": ["OH⁻", "H₃O⁺ (hydrolysis)", "water, helped by HF"], "about": "Water's own path also runs in such a bath, so a barrier above water's doesn't mean that this etchant slows the step."}], "members": [{"member": "water", "note": "Associative.", "ωB97M-V": 61.6, "PBE0-D3(BJ)": 55.0, "r²SCAN-D4": 61.0, "LC-ωPBE-D3(BJ)": 59.4, "ωB97M-V in C-PCM": 57.9}, {"member": "OH⁻", "note": "Associative. Its record lists a doubt.", "ωB97M-V": 61.4, "PBE0-D3(BJ)": 58.4, "r²SCAN-D4": 58.8, "LC-ωPBE-D3(BJ)": 59.4, "CCSD(T)": 55.4, "ωB97M-V in C-PCM": 65.4}, {"member": "H₃O⁺ (hydrolysis)", "note": "Associative. Its record lists a doubt.", "ωB97M-V": 57.2, "PBE0-D3(BJ)": 57.0, "r²SCAN-D4": 52.9, "LC-ωPBE-D3(BJ)": 63.0, "ωB97M-V in C-PCM": 58.2}, {"member": "water, helped by HF", "note": "Associative.", "ωB97M-V": 73.8, "PBE0-D3(BJ)": 67.0, "r²SCAN-D4": 70.1, "LC-ωPBE-D3(BJ)": 70.9, "ωB97M-V in C-PCM": 64.8}], "agreement": {"margin": 4.0, "all methods": {"on_each_member's_sign": {"agree": 4, "disagree": 0}, "on_each_pair's_order": {"agree": 2, "disagree": 0, "too_close_to_tell": 4}}, "PBE0-D3(BJ) against ωB97M-V": {"on_each_member's_sign": {"agree": 4, "disagree": 0}, "on_each_pair's_order": {"agree": 3, "disagree": 0, "too_close_to_tell": 3}, "mean_difference": -4.15, "mean_absolute_difference_as_percent_of_the_mean_size": 6.5, "mean_absolute_difference_in_changes_between_members_as_percent_of_their_mean_size": 46.8}, "r²SCAN-D4 against ωB97M-V": {"on_each_member's_sign": {"agree": 4, "disagree": 0}, "on_each_pair's_order": {"agree": 5, "disagree": 0, "too_close_to_tell": 1}, "mean_difference": -2.8, "mean_absolute_difference_as_percent_of_the_mean_size": 4.4, "mean_absolute_difference_in_changes_between_members_as_percent_of_their_mean_size": 24.4}, "LC-ωPBE-D3(BJ) against ωB97M-V": {"on_each_member's_sign": {"agree": 4, "disagree": 0}, "on_each_pair's_order": {"agree": 3, "disagree": 0, "too_close_to_tell": 3}, "mean_difference": -0.325, "mean_absolute_difference_as_percent_of_the_mean_size": 5.1, "mean_absolute_difference_in_changes_between_members_as_percent_of_their_mean_size": 52.6}, "ωB97M-V in C-PCM against ωB97M-V": {"on_each_member's_sign": {"agree": 4, "disagree": 0}, "on_each_pair's_order": {"agree": 3, "disagree": 0, "too_close_to_tell": 3}, "mean_difference": -1.92, "mean_absolute_difference_as_percent_of_the_mean_size": 7.0, "mean_absolute_difference_in_changes_between_members_as_percent_of_their_mean_size": 87.4}}}, {"quantity": "the path's highest free energy above the separate reactants at 25 °C, in kJ/mol", "methods_and_checks": ["Each cluster is a free molecule, whose name gives the bond that breaks after a dash, or as atoms 1 and 2 of its SMILES, and one step's rate isn't a film's etch rate. The functionals' values are def2-TZVPD single points by PySCF 2.15.1, in SMD water unless another continuum is named, on B3LYP-D4's structures, which a learned potential proposed, and with B3LYP-D4's vibrations. Any CCSD(T) is Psi4 1.11's DLPNO, with MP2's correction to the basis limit and ωB97M-V's solvation. The separate reactants are the cluster alone, and the etchant with its waters, each at 1 mol/L but for water, which is pure. Every method's barrier is along the path whose top is the lowest found by ωB97M-V, though it may start from a minimum beside that path, and every method's highest free energy is on that same path, which needn't be the lowest by the other methods. These calculations missed their check against measurements. ωB97M-V's barriers are 13 kJ/mol (17%) off on average for molecules in water, and order 49 of 53 clearly different pairs rightly, but its differences are about as far off as the measured ones are large. Against films' etch rates it's 27 kJ/mol (30%) off for Si, Ge and their compounds, and 44 (54%) too low for metals' oxides. It orders only 24 of 35 clear pairs of films rightly, and wrongly makes nitride faster than silica in dilute HF, and Ge slower than Si in H₂O₂.", {"for": ["OH⁻", "H₃O⁺ (hydrolysis)", "water, helped by HF"], "about": "Water's own path also runs in such a bath, so a barrier above water's doesn't mean that this etchant slows the step."}], "members": [{"member": "water", "ωB97M-V": 33.3, "PBE0-D3(BJ)": 32.8, "r²SCAN-D4": 25.8, "LC-ωPBE-D3(BJ)": 36.5, "ωB97M-V in C-PCM": 35.2}, {"member": "OH⁻", "ωB97M-V": 42.1, "PBE0-D3(BJ)": 45.7, "r²SCAN-D4": 38.6, "LC-ωPBE-D3(BJ)": 49.4, "CCSD(T)": 45.4, "ωB97M-V in C-PCM": 47.7}, {"member": "H₃O⁺ (hydrolysis)", "ωB97M-V": 57.2, "PBE0-D3(BJ)": 57.0, "r²SCAN-D4": 49.4, "LC-ωPBE-D3(BJ)": 63.0, "ωB97M-V in C-PCM": 58.2}, {"member": "water, helped by HF", "ωB97M-V": 44.8, "PBE0-D3(BJ)": 44.1, "r²SCAN-D4": 31.5, "LC-ωPBE-D3(BJ)": 49.0, "ωB97M-V in C-PCM": 49.7}], "agreement": {"margin": 4.0, "all methods": {"on_each_member's_sign": {"agree": 4, "disagree": 0}, "on_each_pair's_order": {"agree": 5, "disagree": 0, "too_close_to_tell": 1}}, "PBE0-D3(BJ) against ωB97M-V": {"on_each_member's_sign": {"agree": 4, "disagree": 0}, "on_each_pair's_order": {"agree": 5, "disagree": 0, "too_close_to_tell": 1}, "mean_difference": 0.55, "mean_absolute_difference_as_percent_of_the_mean_size": 2.8, "mean_absolute_difference_in_changes_between_members_as_percent_of_their_mean_size": 17.7}, "r²SCAN-D4 against ωB97M-V": {"on_each_member's_sign": {"agree": 4, "disagree": 0}, "on_each_pair's_order": {"agree": 5, "disagree": 0, "too_close_to_tell": 1}, "mean_difference": -8.02, "mean_absolute_difference_as_percent_of_the_mean_size": 18.1, "mean_absolute_difference_in_changes_between_members_as_percent_of_their_mean_size": 39.9}, "LC-ωPBE-D3(BJ) against ωB97M-V": {"on_each_member's_sign": {"agree": 4, "disagree": 0}, "on_each_pair's_order": {"agree": 5, "disagree": 0, "too_close_to_tell": 1}, "mean_difference": 5.12, "mean_absolute_difference_as_percent_of_the_mean_size": 11.6, "mean_absolute_difference_in_changes_between_members_as_percent_of_their_mean_size": 18.7}, "ωB97M-V in C-PCM against ωB97M-V": {"on_each_member's_sign": {"agree": 4, "disagree": 0}, "on_each_pair's_order": {"agree": 5, "disagree": 0, "too_close_to_tell": 1}, "mean_difference": 3.35, "mean_absolute_difference_as_percent_of_the_mean_size": 7.6, "mean_absolute_difference_in_changes_between_members_as_percent_of_their_mean_size": 22.6}}}]}